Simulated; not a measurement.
{"material": "Pm-3m Pd₃Sn(100) on P4₂/mnm MgF₂(100)", "family": "metals on semiconductors and insulators", "design": {"substrate": "MgF2", "film": "Pd3Sn", "fit": 1}, "method": "One abrupt interface between two stoichiometric slabs in vacuum, at 0 K, with the film strained to the substrate. Indices are on the axes of each space group's standard setting. Each crystal was relaxed beforehand in r²SCAN+rVV10 in VASP. The learned potential PET-MAD ranked its faces and endings, and with D3 chose the arrangement, and but for magnetic metals and some other magnets set the film's thinning and inner displacements and each slab's far face, which DFT holds as they are. r²SCAN+rVV10 in our DFT code (PAW, 480 eV, dipole correction) relaxed up to 6 Å on each side of the interface, and the same atoms of each slab alone, for up to three pairs of endings. The values are those of the pair with the highest work of separation less the cost of its two cuts, which is the potential's less what the bare slabs gain in DFT. Band edges are those of the unstrained bulk crystals in HSE06, plus any spin–orbit shift from r²SCAN in VASP, lined up by the atoms' potentials in each slab's middle, and followed to the interface along any field there.", "check_against_measurements": {"summary": "The barriers were compared with published measurements on 249 pairs, whatever face was measured and with a pair's two barriers related by its measured gap, and were 0.45 eV off for electrons and 0.53 for holes (root mean square), with the largest misses on wide gaps. Their differences between two substrates under one metal beat predicting none, though for electrons only narrowly without the gaps of over 5 eV, but those between two metals on one substrate didn't: they were 0.44 eV off against 0.38, though 70% of those measured at 0.2 eV or more had the right sign. The works were compared with those of 62 pairs, mostly from liquid drops on ceramics or glass and then raised by 28% (the median by which the solid metals' calculated surface energies exceed their liquids' measured surface tensions), and were 0.76 J/m² too high on average, most of all on nitrides, SiC and diamond, and their differences were worse than predicting none (1.04 against 0.54 J/m²). The dipole is unchecked. Where two metals' barriers were calculated to differ by 0.65 eV or more, the measured difference was typically a third of that, so a ranking of metals is the calculation's, and may not hold in real contacts. The 25 electron barriers that were calculated at 0.6 eV or less, with 1.5 eV or more for holes, were 0.5 eV too low on average. About a fifth of the library was added after this comparison: most of its magnets, ordered alloys and semimetals, every crystal of over 24 atoms, and those with Pr, Nd or a noble gas. Eleven electron barriers with those metals, seven of them Cr's, were then 0.77 eV off, or 0.43 without Cr on BN, which was 2.2 eV too low. Three more were stopped unfinished.", "properties": {"electron barrier": {"bar": "missed, with an error in a change of substrate of 0.63 eV, against a bar of 0.40 and 1.31 for predicting no change", "least_change_taken_as_resolved": "0.65 eV"}, "hole barrier": {"bar": "missed, with an error in a change of substrate of 0.80 eV, against a bar of 0.40 and 1.71 for predicting no change", "least_change_taken_as_resolved": "0.8 eV"}}, "failed": {"a barrier's change between two metals on one substrate": "an error of 0.44 eV, against a bar of 0.40 and 0.38 for predicting no change", "work of separation": "an error in a change of 1.04 J/m², against a bar of 0.45 and 0.54 for predicting no change"}}, "known_limit": "Against measurements of liquid metals on crystals with a gap, this method's works of separation did worse than predicting no change. They are those of ideal, clean faces, and can be many times the measured ones, above all on diamond, SiC and nitrides.", "warnings": ["Nothing tests how far the two crystals would react in time, or whether this interface could be grown. Other faces, endings or oxygen contents can give very different values."], "substrate": {"formula": "MgF2", "space_group": "P4_2/mnm", "lattice_lengths_A": [4.586, 4.586, 3.027], "face": "(100)", "cells_in_the_ending": 1, "outer_planes_before_relaxing": "F, Mg at 0.9 Å, F at 1.8 Å, F at 2.3 Å", "on_the_relaxed_bare_face": "each element's outermost atom lies at a depth of 0.0 Å for F and 1.0 Å for Mg", "hse06_gap_eV": 9.63, "r2scan_rvv10_gap_without_spin_orbit_coupling_eV": 8.14, "spin_orbit_coupling_included": false, "bare_ionisation_energy_eV": 11.62, "bare_electron_affinity_eV": 1.98}, "film": {"formula": "Pd3Sn", "space_group": "Pm-3m", "lattice_lengths_A": [3.993, 3.993, 3.993], "face": "(100)", "cells_in_the_ending": 1, "outer_planes_before_relaxing": "Pd₂, PdSn at 2.0 Å", "on_the_relaxed_bare_face": "each element's outermost atom lies at a depth of 0.0 Å for Pd and 1.8 Å for Sn", "note": "The lattice lengths are the unstrained crystal's, and the bare levels the strained film's.", "bare_work_function_eV": 5.02}, "fit": "5 cells of Pd₃Sn(100) on 6 of MgF₂(100), with [02-1] along [001], in 83.3 Å² and 204 atoms; the film is strained by +2.7% and +1.7% in the plane and −2.5% along its normal", "values": {"electron_barrier_eV": 3.13, "hole_barrier_eV": 6.51, "work_of_separation_J_per_m2": 0.44, "shortest_distance_across_A": 2.41, "interface_dipole_eV": -0.09}, "standard_errors": {}, "definitions": {"electron_barrier_eV": "The substrate's conduction edge less the Fermi level.", "hole_barrier_eV": "The Fermi level less the substrate's valence edge.", "work_of_separation_J_per_m2": "The energy to part the interface into two relaxed slabs, with the film still strained.", "shortest_distance_across_A": "The shortest distance between an atom of the substrate and one of the film.", "interface_dipole_eV": "How far joining raises the film's levels against the substrate's, from where a common vacuum level puts them."}, "search": ["the learned potential PET-MAD, with D3's dispersion, relaxed 32 placings of 2 pairs of endings, and has a work of separation of 0.54 J/m² for this one", "MgF₂ ends, before relaxing and in one cell of its face, in F, Mg at 0.9 Å, F at 1.8 Å, F at 2.3 Å", "Pd₃Sn ends, before relaxing and in one cell of its face, in Pd₂, PdSn at 2.0 Å"], "other_endings": ["in the same DFT with Pd₃Sn ending in PdSn, Pd₂ at 2.0 Å, which ranks 0.12 J/m² behind: electron barrier 2.32 eV, hole barrier 7.31 eV, dipole −0.13 eV and work of separation 0.31 J/m², with a bare work function of 4.18 eV for Pd₃Sn and Pd–F nearest across (its joined cell's furthest atom, of F, moved 0.22 Å)"], "bonding": "shortest distance across 2.41 Å (Pd–F, the film's atom first); contacts within 1.17 times their covalent radii and 0.7 Å of both atoms' shortest: Pd–Mg 1.2 per nm² at 3.17 Å", "structure": {"cell_A": [[9.08, 0.0, 0.0], [0.0, 9.173, 0.0], [0.0, 0.0, 43.2]], "symbols": "F Mg F F Mg F F Mg F F Mg F F Mg F F Mg F F Mg F F Mg F F Mg F F Mg F F Mg F F Mg F F Mg F F Mg F F Mg F F Mg F F Mg F F Mg F F Mg F F Mg F F Mg F F Mg F F Mg F F Mg F F Mg F F Mg F F Mg F F Mg F F Mg F F Mg F F Mg F F Mg F F Mg F F Mg F F Mg F F Mg F F Mg F F Mg F F Mg F F Mg F F Mg F F Mg F F Mg F F Mg F F Mg F F Mg F F Mg F F Mg F Pd Sn Pd Pd Pd Sn Pd Pd Pd Sn Pd Pd Pd Sn Pd Pd Pd Sn Pd Pd Pd Sn Pd Pd Pd Sn Pd Pd Pd Sn Pd Pd Pd Sn Pd Pd Pd Sn Pd Pd Pd Sn Pd Pd Pd Sn Pd Pd Pd Sn Pd Pd Pd Sn Pd Pd Pd Sn Pd Pd", "substrate_atoms": 144, "positions_from_the_learned_potential_A": [[9.08, 1.64, 6.74], [1.51, 2.24, 7.72], [9.08, 3.31, 8.57], [1.51, 0.95, 9.18], [9.08, 0.0, 10.06], [1.51, 3.66, 10.94], [0.0, 1.37, 11.47], [1.51, 2.29, 12.37], [0.0, 3.2, 13.27], [1.51, 0.9, 13.75], [0.0, 0.0, 14.66], [1.51, 3.68, 15.56], [0.0, 1.39, 16.05], [1.51, 2.29, 16.95], [0.0, 3.2, 17.86], [1.51, 0.9, 18.34], [0.0, 0.0, 19.25], [1.51, 3.66, 20.14], [9.08, 1.34, 20.72], [1.51, 2.3, 21.55], [9.08, 3.28, 22.4], [1.5, 1.05, 23.1], [9.05, 9.15, 23.85], [1.54, 3.7, 24.69], [9.08, 6.22, 6.74], [1.51, 6.82, 7.72], [9.08, 7.89, 8.57], [1.51, 5.54, 9.18], [9.08, 4.59, 10.06], [1.51, 8.25, 10.94], [0.0, 5.96, 11.47], [1.51, 6.88, 12.37], [0.0, 7.78, 13.27], [1.51, 5.49, 13.75], [0.0, 4.59, 14.66], [1.51, 8.27, 15.56], [0.0, 5.97, 16.05], [1.51, 6.88, 16.95], [0.0, 7.78, 17.86], [1.51, 5.49, 18.34], [0.0, 4.59, 19.25], [1.51, 8.24, 20.14], [0.0, 5.92, 20.72], [1.51, 6.89, 21.55], [0.0, 7.87, 22.4], [1.53, 5.66, 23.12], [0.02, 4.55, 23.85], [1.48, 8.37, 24.76], [3.03, 1.64, 6.74], [4.54, 2.24, 7.72], [3.03, 3.31, 8.57], [4.54, 0.95, 9.18], [3.03, 0.0, 10.06], [4.54, 3.66, 10.94], [3.03, 1.37, 11.47], [4.54, 2.29, 12.37], [3.03, 3.2, 13.27], [4.54, 0.9, 13.75], [3.03, 0.0, 14.66], [4.54, 3.68, 15.56], [3.03, 1.39, 16.05], [4.54, 2.29, 16.95], [3.03, 3.2, 17.86], [4.54, 0.9, 18.34], [3.03, 0.0, 19.25], [4.54, 3.66, 20.14], [3.03, 1.34, 20.71], [4.54, 2.3, 21.55], [3.03, 3.28, 22.39], [4.52, 1.06, 23.11], [3.0, 9.13, 23.85], [4.57, 3.75, 24.71], [3.03, 6.22, 6.74], [4.54, 6.82, 7.72], [3.03, 7.89, 8.57], [4.54, 5.54, 9.18], [3.03, 4.59, 10.06], [4.54, 8.25, 10.94], [3.03, 5.96, 11.47], [4.54, 6.88, 12.37], [3.03, 7.78, 13.27], [4.54, 5.49, 13.75], [3.03, 4.59, 14.66], [4.54, 8.27, 15.56], [3.03, 5.97, 16.05], [4.54, 6.88, 16.95], [3.03, 7.78, 17.86], [4.54, 5.49, 18.34], [3.03, 4.59, 19.25], [4.54, 8.24, 20.14], [3.03, 5.92, 20.72], [4.54, 6.89, 21.55], [3.02, 7.86, 22.4], [4.56, 5.65, 23.1], [3.05, 4.56, 23.83], [4.51, 8.33, 24.74], [6.05, 1.64, 6.74], [7.57, 2.24, 7.72], [6.05, 3.31, 8.57], [7.57, 0.95, 9.18], [6.05, 0.0, 10.06], [7.57, 3.66, 10.94], [6.05, 1.37, 11.47], [7.57, 2.29, 12.37], [6.05, 3.2, 13.27], [7.57, 0.9, 13.75], [6.05, 0.0, 14.66], [7.57, 3.68, 15.56], [6.05, 1.39, 16.05], [7.57, 2.29, 16.95], [6.05, 3.2, 17.86], [7.57, 0.9, 18.34], [6.05, 0.0, 19.25], [7.57, 3.66, 20.14], [6.05, 1.34, 20.72], [7.57, 2.3, 21.55], [6.06, 3.28, 22.41], [7.55, 1.07, 23.12], [6.02, 9.14, 23.85], [7.6, 3.77, 24.77], [6.05, 6.22, 6.74], [7.57, 6.82, 7.72], [6.05, 7.89, 8.57], [7.57, 5.54, 9.18], [6.05, 4.59, 10.06], [7.57, 8.25, 10.94], [6.05, 5.96, 11.47], [7.57, 6.88, 12.37], [6.05, 7.78, 13.27], [7.57, 5.49, 13.75], [6.05, 4.59, 14.66], [7.57, 8.27, 15.56], [6.05, 5.97, 16.05], [7.57, 6.88, 16.95], [6.05, 7.78, 17.86], [7.57, 5.49, 18.34], [6.05, 4.59, 19.25], [7.57, 8.25, 20.14], [6.06, 5.92, 20.71], [7.57, 6.89, 21.55], [6.05, 7.87, 22.39], [7.59, 5.64, 23.1], [6.09, 4.56, 23.85], [7.54, 8.29, 24.68], [2.33, 8.53, 36.46], [3.24, 2.11, 36.44], [4.15, 0.27, 34.57], [1.42, 1.19, 34.57], [2.33, 8.53, 32.63], [3.24, 2.11, 32.6], [4.15, 0.28, 30.7], [1.43, 1.19, 30.71], [2.32, 8.54, 28.8], [3.24, 2.11, 28.71], [4.13, 0.31, 26.93], [1.42, 1.2, 26.91], [4.15, 4.86, 36.46], [5.05, 7.61, 36.44], [5.96, 5.78, 34.57], [3.24, 6.7, 34.57], [4.14, 4.86, 32.63], [5.05, 7.61, 32.6], [5.96, 5.78, 30.66], [3.24, 6.7, 30.7], [4.12, 4.83, 28.8], [5.04, 7.63, 28.72], [5.97, 5.76, 26.98], [3.26, 6.69, 26.93], [7.78, 6.7, 36.46], [8.68, 0.27, 36.44], [0.51, 7.61, 34.57], [6.87, 8.53, 34.57], [7.78, 6.7, 32.63], [8.68, 0.27, 32.6], [0.52, 7.61, 30.72], [6.87, 8.53, 30.7], [7.81, 6.72, 28.81], [8.69, 0.28, 28.7], [0.51, 7.59, 26.91], [6.84, 8.55, 26.96], [0.52, 3.03, 36.46], [1.42, 5.78, 36.44], [2.33, 3.94, 34.57], [8.68, 4.86, 34.57], [0.51, 3.03, 32.63], [1.42, 5.78, 32.6], [2.31, 3.95, 30.71], [8.68, 4.85, 30.69], [0.51, 3.0, 28.8], [1.43, 5.79, 28.71], [2.33, 3.97, 26.93], [8.67, 4.87, 26.96], [5.97, 1.19, 36.46], [6.87, 3.94, 36.44], [7.78, 2.11, 34.57], [5.05, 3.03, 34.57], [5.96, 1.19, 32.63], [6.87, 3.94, 32.6], [7.78, 2.1, 30.72], [5.05, 3.03, 30.72], [5.96, 1.22, 28.81], [6.86, 3.9, 28.71], [7.79, 2.06, 26.88], [5.08, 2.99, 26.9]], "relaxed_positions_A": [[9.08, 1.64, 6.74], [1.51, 2.24, 7.72], [9.08, 3.31, 8.57], [1.51, 0.95, 9.18], [9.08, 0.0, 10.06], [1.51, 3.66, 10.94], [0.0, 1.37, 11.47], [1.51, 2.29, 12.37], [0.0, 3.2, 13.27], [1.51, 0.9, 13.75], [0.0, 0.0, 14.66], [1.51, 3.68, 15.56], [0.0, 1.39, 16.05], [1.51, 2.29, 16.95], [0.0, 3.2, 17.86], [1.51, 0.9, 18.34], [0.0, 0.0, 19.25], [1.51, 3.65, 20.12], [9.08, 1.35, 20.7], [1.52, 2.31, 21.56], [9.09, 3.29, 22.38], [1.51, 1.05, 23.08], [9.05, 9.15, 23.84], [1.55, 3.7, 24.68], [9.08, 6.22, 6.74], [1.51, 6.82, 7.72], [9.08, 7.89, 8.57], [1.51, 5.54, 9.18], [9.08, 4.59, 10.06], [1.51, 8.25, 10.94], [0.0, 5.96, 11.47], [1.51, 6.88, 12.37], [0.0, 7.78, 13.27], [1.51, 5.49, 13.75], [0.0, 4.59, 14.66], [1.51, 8.27, 15.56], [0.0, 5.97, 16.05], [1.51, 6.88, 16.95], [0.0, 7.78, 17.86], [1.51, 5.49, 18.34], [0.0, 4.59, 19.25], [1.51, 8.24, 20.12], [-0.0, 5.93, 20.7], [1.51, 6.89, 21.56], [-0.0, 7.88, 22.37], [1.52, 5.64, 23.1], [0.02, 4.54, 23.87], [1.46, 8.33, 24.72], [3.03, 1.64, 6.74], [4.54, 2.24, 7.72], [3.03, 3.31, 8.57], [4.54, 0.95, 9.18], [3.03, 0.0, 10.06], [4.54, 3.66, 10.94], [3.03, 1.37, 11.47], [4.54, 2.29, 12.37], [3.03, 3.2, 13.27], [4.54, 0.9, 13.75], [3.03, 0.0, 14.66], [4.54, 3.68, 15.56], [3.03, 1.39, 16.05], [4.54, 2.29, 16.95], [3.03, 3.2, 17.86], [4.54, 0.9, 18.34], [3.03, 0.0, 19.25], [4.54, 3.65, 20.12], [3.03, 1.35, 20.69], [4.54, 2.31, 21.57], [3.03, 3.3, 22.36], [4.52, 1.04, 23.09], [3.0, 9.13, 23.89], [4.56, 3.66, 24.65], [3.03, 6.22, 6.74], [4.54, 6.82, 7.72], [3.03, 7.89, 8.57], [4.54, 5.54, 9.18], [3.03, 4.59, 10.06], [4.54, 8.25, 10.94], [3.03, 5.96, 11.47], [4.54, 6.88, 12.37], [3.03, 7.78, 13.27], [4.54, 5.49, 13.75], [3.03, 4.59, 14.66], [4.54, 8.27, 15.56], [3.03, 5.97, 16.05], [4.54, 6.88, 16.95], [3.03, 7.78, 17.86], [4.54, 5.49, 18.34], [3.03, 4.59, 19.25], [4.54, 8.24, 20.13], [3.03, 5.93, 20.7], [4.54, 6.9, 21.57], [3.02, 7.87, 22.39], [4.56, 5.64, 23.1], [3.06, 4.55, 23.86], [4.51, 8.29, 24.7], [6.05, 1.64, 6.74], [7.57, 2.24, 7.72], [6.05, 3.31, 8.57], [7.57, 0.95, 9.18], [6.05, 0.0, 10.06], [7.57, 3.66, 10.94], [6.05, 1.37, 11.47], [7.57, 2.29, 12.37], [6.05, 3.2, 13.27], [7.57, 0.9, 13.75], [6.05, 0.0, 14.66], [7.57, 3.68, 15.56], [6.05, 1.39, 16.05], [7.57, 2.29, 16.95], [6.05, 3.2, 17.86], [7.57, 0.9, 18.34], [6.05, 0.0, 19.25], [7.57, 3.65, 20.12], [6.05, 1.35, 20.7], [7.57, 2.32, 21.56], [6.06, 3.3, 22.38], [7.54, 1.06, 23.09], [6.02, 9.14, 23.87], [7.6, 3.69, 24.71], [6.05, 6.22, 6.74], [7.57, 6.82, 7.72], [6.05, 7.89, 8.57], [7.57, 5.54, 9.18], [6.05, 4.59, 10.06], [7.57, 8.25, 10.94], [6.05, 5.96, 11.47], [7.57, 6.88, 12.37], [6.05, 7.78, 13.27], [7.57, 5.49, 13.75], [6.05, 4.59, 14.66], [7.57, 8.27, 15.56], [6.05, 5.97, 16.05], [7.57, 6.88, 16.95], [6.05, 7.78, 17.86], [7.57, 5.49, 18.34], [6.05, 4.59, 19.25], [7.57, 8.23, 20.12], [6.05, 5.93, 20.7], [7.56, 6.89, 21.57], [6.05, 7.88, 22.38], [7.58, 5.62, 23.09], [6.08, 4.54, 23.89], [7.56, 8.3, 24.66], [2.34, 8.53, 36.48], [3.24, 2.1, 36.45], [4.15, 0.27, 34.58], [1.42, 1.19, 34.58], [2.33, 8.53, 32.65], [3.24, 2.1, 32.61], [4.15, 0.28, 30.71], [1.43, 1.19, 30.71], [2.32, 8.52, 28.8], [3.26, 2.13, 28.7], [4.13, 0.33, 26.95], [1.43, 1.19, 26.94], [4.15, 4.86, 36.48], [5.05, 7.61, 36.45], [5.96, 5.77, 34.58], [3.24, 6.69, 34.58], [4.15, 4.86, 32.65], [5.05, 7.61, 32.61], [5.97, 5.77, 30.69], [3.24, 6.7, 30.72], [4.12, 4.84, 28.82], [5.05, 7.62, 28.73], [5.98, 5.77, 26.99], [3.27, 6.67, 26.93], [7.78, 6.69, 36.48], [8.68, 0.27, 36.45], [0.51, 7.61, 34.58], [6.87, 8.53, 34.58], [7.78, 6.69, 32.65], [8.69, 0.27, 32.61], [0.52, 7.61, 30.74], [6.86, 8.53, 30.72], [7.82, 6.72, 28.83], [8.68, 0.26, 28.68], [0.51, 7.57, 26.91], [6.81, 8.52, 26.97], [0.52, 3.03, 36.48], [1.42, 5.77, 36.45], [2.33, 3.94, 34.58], [8.69, 4.86, 34.58], [0.51, 3.02, 32.65], [1.42, 5.77, 32.61], [2.32, 3.94, 30.72], [8.68, 4.85, 30.71], [0.48, 2.99, 28.82], [1.43, 5.79, 28.7], [2.32, 3.96, 26.95], [8.66, 4.87, 26.99], [5.97, 1.19, 36.48], [6.87, 3.94, 36.45], [7.78, 2.11, 34.58], [5.05, 3.02, 34.58], [5.96, 1.19, 32.65], [6.87, 3.94, 32.61], [7.78, 2.09, 30.74], [5.05, 3.03, 30.73], [5.98, 1.22, 28.83], [6.85, 3.9, 28.71], [7.79, 2.04, 26.89], [5.09, 3.01, 26.91]], "largest_force_eV_per_A": 0.011}, "run_times": ["structure search with the learned potential PET-MAD and D3 (204 atoms): 294 s on 16 vCPUs (AMD EPYC).", "r²SCAN+rVV10 potentials and edges of a bulk crystal in our DFT code (6 atoms): 3 s on 16 vCPUs (AMD EPYC).", "HSE06 band edges of a bulk crystal in our DFT code (6 atoms): 5 s on 16 vCPUs (Intel Xeon).", "r²SCAN+rVV10 relaxation of a slab in our DFT code, 5 runs (60 to 204 atoms): 58 to 801 s each on 16 vCPUs (AMD EPYC, Intel Xeon).", "r²SCAN+rVV10 single point of a slab in our DFT code, 5 runs (60 to 204 atoms): 54 to 563 s each on 16 vCPUs (AMD EPYC, Intel Xeon)."]}